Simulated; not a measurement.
{"formula": "Ba2AlS4", "space_group": "P-1", "property": "orbital make-up of the electronic states", "method": {"name": "r²SCAN+rVV10, with Löwdin's projections of the states", "program": "our DFT code", "known_error": "In our tests on 61 crystals, our DFT code and VASP agreed within 0.05 eV on a centre and 1 point on a share nine times in ten, but another choice of orbitals often changes a share by 10 to 60% of itself, and typically moves a centre by 0.1 eV, or by 0.3 for an early metal's d and 0.7 for a metal's p."}, "notes": ["Our DFT code projects the states on free atoms' orbitals, made orthogonal by Löwdin's method, and our own script averages over energy, so counts and shares are approximate.", "A shell's centre is the mean energy of the middle 80% of its filled states, over all its element's atoms, and its marks are the means around their 10% and 90% points. Its count includes its share of the bonds, so a formally empty shell has one too.", "Energies are from the valence-band top, and states are counted down to −17 eV. A shell may have gaps between its marks, so its centre is a mean and needn't be a level. Weight in a distant band can pull a mark far out, and the centre too.", "The shares of the highest filled and the lowest empty state are means over any states that are degenerate with them. Those within 0.3 eV can differ, since a flatter band nearby can outweigh that state.", "The rest of the states lies in shells that aren't named, such as most elements' outer s, or in no orbital, as between the atoms. Most metals' empty p shells aren't projected on, so their neighbours' counts and shares take in part of that weight.", "The empty d shell of Ba is projected on for the shares, and not for the counts.", "The d shell of Ba is wide enough to take in part of the neighbours' states, so its weight in the filled states can be too high.", "These states are calculated without spin–orbit coupling, which would split Ba 5p.", "The remaining notes are on the crystal's structure and ground state.", "The gap in r²SCAN+rVV10 is typically 20 to 30% too narrow, by our tests."], "values": {"filled_shells": {"Ba 5p": {"electrons_per_atom": 6.0, "centre_eV": -12.07, "lower_mark_eV": -12.8, "upper_mark_eV": -11.1}, "Al 3p": {"electrons_per_atom": 1.7, "centre_eV": null, "lower_mark_eV": null, "upper_mark_eV": -2.1}, "S 3p": {"electrons_per_atom": 5.0, "centre_eV": -2.0, "lower_mark_eV": -4.3, "upper_mark_eV": -0.7}}, "shares_within_0.3_eV_of_the_valence_band_top_percent": {"S 3p": 89, "Ba 5d": 7, "Al 3p": 1, "the rest": 3}, "shares_within_0.3_eV_of_the_conduction_band_bottom_percent": {"S 3p": 57, "Ba 5d": 23, "the rest": 19}, "shares_of_the_highest_filled_state_percent": {"S 3p": 92, "Ba 5d": 6, "the rest": 3}, "shares_of_the_lowest_empty_state_percent": {"S 3p": 55, "Ba 5d": 23, "Al 3p": 1, "the rest": 21}}, "structure": {"cell": {"a": 6.19, "b": 9.874, "c": 12.732, "alpha": 104.14, "beta": 90.32, "gamma": 91.25}, "sites": [["Ba", "2i", 0.2361, 0.0753, 0.384], ["Ba", "2i", 0.2502, 0.4209, 0.1026], ["Ba", "2i", 0.255, 0.9017, 0.853], ["Ba", "2i", 0.2567, 0.6239, 0.4735], ["Al", "2i", 0.1779, 0.8023, 0.1182], ["Al", "2i", 0.3188, 0.2021, 0.6965], ["S", "2i", 0.076, 0.3456, 0.3127], ["S", "2i", 0.1849, 0.2313, 0.8648], ["S", "2i", 0.235, 0.3305, 0.584], ["S", "2i", 0.2455, 0.0231, 0.1155], ["S", "2i", 0.2555, 0.6486, 0.9647], ["S", "2i", 0.2677, 0.9717, 0.6117], ["S", "2i", 0.3182, 0.7469, 0.2682], ["S", "2i", 0.4159, 0.3446, 0.3136]], "relaxed_in": "r²SCAN+rVV10", "starting_structure": "a guess, made by putting other elements into another crystal's structure, and relaxing or resizing it with learned potentials"}, "ground_state": {"method": "r²SCAN+rVV10", "program": "our DFT code", "energy_above_hull_meV_per_atom": 0, "magnetic_order": "none"}, "notes_on_the_results": {"notes": ["Part of Al 3p lies far down, among the s bands, which pull its lower mark down to −12.8 eV, and can pull its centre too, which comes out at −6.41 eV, so neither is given as a value.", "The highest energy at which Ba 5p holds most of the states is −11.53 eV, with no empty range between that and the next filled states."]}, "run_times": {"this_property": ["Our DFT code, r²SCAN+rVV10 single point with density of states, 2 runs (28 atoms, 36 k-points, 270-point k-mesh for the density of states): 2.2 to 2.3 min each on 16 vCPUs (AMD EPYC).", "Of these, the runs added for the analysis of the shells (methods run: r²SCAN+rVV10) used 37 vCPU-minutes.", "Of these, the runs added for the analysis of the band edges (methods run: r²SCAN+rVV10) used 35 vCPU-minutes.", "A calculation may also rest on runs that weren't added for it."]}}